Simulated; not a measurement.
{"series": "Local modes of C_O–Y_Hf(+1) across hosts", "what_changes": "the host", "about": "These values are gathered from the members' own records, and the series may have further members that aren't given here. A pair of members is compared in the methods that have both. The methods disagree on it if two put it in opposite orders, each by more than any stated margin, and it's otherwise too close to tell if one is within that margin. Signs are counted likewise. A percentage is null where the mean size is within the margin. Agreement between methods doesn't show that they're right.", "quantities": [{"quantity": "the harmonic wavenumber of the highest local vibrational mode of the defect's light atoms and their neighbours, in cm⁻¹", "methods_and_checks": ["Plane-wave PAW DFT in VASP, by finite displacements, in cells of 64 to 224 sites. Each method relaxes the defect itself, on one fixed lattice. A mode counts as local only outside the host's phonon bands, so a defect with none may still vibrate faster than one whose mode lies in a gap between them. Another method's value is for the mode that is highest in r²SCAN, though it may not be that method's own highest. It's r²SCAN's value times their ratio, which may be from a smaller cell or fewer k-points. A small v is a vacancy. For modes of heavier atoms, r²SCAN passed a check against 45 measured lines in semiconductors, with none in an oxide. It found no mode for one. Its harmonic values of the rest were 2.0% off on average and 9% at worst, and its changes between defects in one host were 8% off, with the right sign in 269 of the 270 that were over 3%. HSE06 was about 2% off, and PBEsol and RPBE 3 to 4% too low."], "members": [{"member": "Hf₀.₅Zr₀.₅O₂ in hafnia's polar orthorhombic form, with Hf and Zr in alternate (001) planes", "note": "In r²SCAN it lies 20% above the host's phonon bands. The light atom with the largest share is C (79%), which is nearest to O at 1.50 Å and O at 1.50 Å.", "r²SCAN": 943.0, "HSE06": 978.0, "PBEsol": 944.0, "RPBE": 929.0}, {"member": "polar orthorhombic HfO₂", "note": "In r²SCAN it lies 20% above the host's phonon bands. The light atom with the largest share is C (83%), which is nearest to O at 1.52 Å and O at 1.52 Å.", "r²SCAN": 941.0, "HSE06": 976.0, "PBEsol": 940.0, "RPBE": 929.0}], "agreement": {"margin": 10.0, "all methods": {"on_each_member's_sign": {"agree": 2, "disagree": 0}, "on_each_pair's_order": {"agree": 0, "disagree": 0, "too_close_to_tell": 1}}, "HSE06 against r²SCAN": {"on_each_member's_sign": {"agree": 2, "disagree": 0}, "on_each_pair's_order": {"agree": 0, "disagree": 0, "too_close_to_tell": 1}, "mean_difference": 35.0, "mean_absolute_difference_as_percent_of_the_mean_size": 3.7, "mean_absolute_difference_in_changes_between_members_as_percent_of_their_mean_size": null}, "PBEsol against r²SCAN": {"on_each_member's_sign": {"agree": 2, "disagree": 0}, "on_each_pair's_order": {"agree": 0, "disagree": 0, "too_close_to_tell": 1}, "mean_difference": 0.0, "mean_absolute_difference_as_percent_of_the_mean_size": 0.1, "mean_absolute_difference_in_changes_between_members_as_percent_of_their_mean_size": null}, "RPBE against r²SCAN": {"on_each_member's_sign": {"agree": 2, "disagree": 0}, "on_each_pair's_order": {"agree": 0, "disagree": 0, "too_close_to_tell": 1}, "mean_difference": -13.0, "mean_absolute_difference_as_percent_of_the_mean_size": 1.4, "mean_absolute_difference_in_changes_between_members_as_percent_of_their_mean_size": null}}}]}